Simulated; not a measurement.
{"material": "amorphous Si₃₉La₃₄Mg₂₇ oxide", "family": "silicate, aluminate and oxynitride glasses", "design": {"Al": 0, "Mg": 27, "Sr": 0, "La": 34, "Y": 0, "Sc": 0, "Ta": 0, "Ti": 0, "nitrogen": 0}, "nominal_atomic_percent": {"Si": 15.23, "La": 13.28, "Mg": 10.55, "O": 60.94}, "method": "One small cell of this glass, which a learned potential quenched from the melt. r²SCAN in the DFT code relaxed the atoms without spin, in a cell whose volume the potential had set, and HSE06 was run on the result. A gap lies between a cell's highest filled and lowest empty levels at Γ, so tail and defect states count. The formation energy is from the elements' crystals and O₂ and N₂ molecules, with no correction. The quench is many orders of magnitude faster than any real melt's, and the glass has no hydrogen or pores, so a deposited film may be denser or lighter. This composition may crystallise or unmix when it is really melted.", "check_against_measurements": "None of these values has been checked against measurements.", "atoms_in_the_cell": {"La": 10, "Mg": 8, "O": 47, "Si": 12}, "shows_crystalline_order": false, "formation_energy_ev_per_atom": -3.236, "r2scan_gap_ev": 4.31, "hse06_gap_ev": 5.412, "relaxation": {"converged": true, "steps": 7, "energy_change_ev": -0.122, "largest_force_left_ev_per_angstrom": 0.033}, "structure_from_the_learned_potential": {"cubic_cell_side_angstrom": 10.205, "positions_angstrom": {"La": [[8.192, 10.166, 0.142], [4.913, 2.699, 4.347], [9.207, 6.791, 1.995], [3.441, 8.414, 3.362], [9.658, 9.912, 4.925], [3.506, 0.53, 9.754], [6.149, 8.324, 6.452], [2.922, 4.501, 1.566], [8.043, 5.122, 5.432], [5.319, 4.137, 7.913]], "Mg": [[7.155, 4.492, 1.032], [4.004, 5.711, 5.5], [5.785, 7.713, 0.455], [9.693, 2.563, 7.814], [0.984, 3.195, 4.514], [1.573, 1.564, 2.443], [8.387, 2.339, 2.923], [0.353, 5.851, 8.222]], "O": [[9.855, 9.04, 1.476], [7.137, 8.42, 1.817], [6.987, 6.133, 10.119], [10.201, 1.714, 3.626], [4.787, 6.877, 1.93], [0.125, 4.12, 9.08], [6.454, 2.813, 2.152], [3.593, 5.489, 9.528], [7.115, 5.643, 2.861], [6.211, 3.38, 9.926], [1.857, 9.694, 4.8], [5.325, 7.007, 4.484], [1.623, 7.368, 1.531], [8.011, 3.473, 7.179], [2.641, 2.902, 3.431], [7.383, 9.049, 4.505], [0.133, 5.816, 6.282], [5.89, 0.788, 0.188], [7.649, 2.699, 4.725], [5.934, 1.874, 6.577], [2.443, 9.781, 7.519], [0.024, 8.843, 7.12], [1.965, 7.211, 8.227], [4.173, 8.199, 9.47], [9.002, 3.856, 1.293], [2.204, 10.006, 1.639], [9.469, 1.829, 9.714], [4.063, 2.445, 0.99], [7.135, 8.45, 9.005], [3.218, 2.373, 8.335], [4.425, 6.614, 7.313], [7.871, 0.506, 2.525], [1.033, 2.679, 6.55], [9.378, 6.919, 9.434], [5.841, 4.646, 5.716], [3.354, 3.984, 6.256], [1.25, 2.873, 0.961], [5.269, 9.944, 3.086], [4.556, 4.807, 3.325], [7.513, 6.427, 7.428], [1.236, 9.261, 9.624], [9.951, 7.443, 4.175], [8.582, 1.021, 6.682], [2.315, 6.555, 4.719], [4.21, 9.189, 5.689], [0.244, 4.961, 3.861], [3.234, 1.451, 5.894]], "Si": [[6.842, 9.542, 3.017], [7.829, 6.94, 8.952], [1.274, 8.73, 8.061], [2.629, 2.673, 6.863], [1.187, 8.843, 1.028], [5.556, 6.088, 3.142], [5.678, 2.289, 0.815], [3.577, 6.883, 8.694], [7.495, 2.169, 6.285], [0.711, 6.253, 4.815], [2.908, 10.066, 5.955], [10.054, 3.212, 0.2]]}}, "structure_relaxed_by_dft": {"cubic_cell_side_angstrom": 10.205, "positions_angstrom": {"La": [[8.207, 10.124, 0.116], [4.941, 2.692, 4.375], [9.264, 6.766, 1.989], [3.437, 8.414, 3.367], [9.659, 9.908, 4.929], [3.524, 0.526, 9.756], [6.128, 8.357, 6.461], [2.935, 4.466, 1.557], [8.022, 5.139, 5.393], [5.39, 4.225, 7.94]], "Mg": [[7.137, 4.475, 1.059], [3.987, 5.716, 5.515], [5.77, 7.664, 0.433], [9.702, 2.608, 7.828], [0.989, 3.184, 4.525], [1.581, 1.556, 2.466], [8.388, 2.296, 2.942], [0.34, 5.878, 8.216]], "O": [[9.875, 9.051, 1.467], [7.182, 8.349, 1.77], [6.915, 6.069, 10.032], [10.199, 1.698, 3.642], [4.769, 6.849, 1.916], [0.166, 4.151, 9.103], [6.485, 2.75, 2.177], [3.627, 5.514, 9.515], [7.094, 5.637, 2.853], [6.146, 3.368, 9.973], [1.867, 9.771, 4.789], [5.289, 6.993, 4.467], [1.609, 7.361, 1.471], [8.024, 3.512, 7.173], [2.641, 2.901, 3.448], [7.377, 8.984, 4.492], [0.138, 5.825, 6.278], [5.913, 0.766, 0.185], [7.653, 2.727, 4.731], [5.956, 1.907, 6.585], [2.467, 9.759, 7.492], [0.009, 8.85, 7.151], [1.953, 7.223, 8.245], [4.156, 8.215, 9.491], [9.014, 3.936, 1.291], [2.212, 9.99, 1.644], [9.403, 1.883, 9.737], [4.071, 2.344, 1.068], [7.086, 8.423, 8.989], [3.13, 2.368, 8.406], [4.424, 6.684, 7.308], [7.881, 0.45, 2.534], [1.032, 2.709, 6.553], [9.326, 6.912, 9.425], [5.821, 4.652, 5.689], [3.37, 4.013, 6.354], [1.217, 2.86, 1.002], [5.286, 9.829, 2.989], [4.568, 4.77, 3.293], [7.488, 6.44, 7.388], [1.24, 9.296, 9.61], [10.002, 7.446, 4.155], [8.597, 1.058, 6.669], [2.326, 6.541, 4.705], [4.248, 9.297, 5.624], [0.257, 4.953, 3.867], [3.243, 1.5, 5.939]], "Si": [[6.863, 9.459, 2.98], [7.786, 6.919, 8.926], [1.281, 8.741, 8.054], [2.614, 2.705, 6.917], [1.198, 8.85, 1.01], [5.537, 6.077, 3.13], [5.685, 2.247, 0.85], [3.57, 6.904, 8.698], [7.511, 2.202, 6.295], [0.727, 6.24, 4.813], [2.921, 10.12, 5.947], [10.05, 3.244, 0.212]]}}, "run_times": ["a learned potential's quench at 7 K/ps in LAMMPS, 4 melts to a run, 4 runs (397 to 402 atoms): 3,033 to 3,210 s each on 4 vCPUs (AMD EPYC).", "a learned potential's quench of 6 small cells in LAMMPS (77 atoms): 225 s on 4 vCPUs (AMD EPYC).", "r²SCAN relaxation, 6 runs (77 to 82 atoms): 33 to 97 s each on 16 vCPUs (AMD EPYC, Intel Xeon).", "r²SCAN single point, 6 runs (77 to 82 atoms): 6 to 11 s each on 16 vCPUs (AMD EPYC).", "HSE06 single point, 6 runs (77 to 82 atoms): 14 to 22 s each on 16 vCPUs (AMD EPYC)."]}